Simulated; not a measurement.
{"material": "I4/mcm Hf₂Si(211) on F-43m GaN(110)", "family": "metals on semiconductors and insulators", "design": {"substrate": "GaN F-43m", "film": "Hf2Si", "fit": 1}, "method": "One abrupt interface between two stoichiometric slabs in vacuum, at 0 K, with the film strained to the substrate. Indices are on the axes of each space group's standard setting. Each crystal was relaxed beforehand in r²SCAN+rVV10 in VASP. The learned potential PET-MAD ranked its faces and endings, and with D3 chose the arrangement, and but for magnetic metals and some other magnets set the film's thinning and inner displacements and each slab's far face, which DFT holds as they are. r²SCAN+rVV10 in our DFT code (PAW, 480 eV, dipole correction) relaxed up to 6 Å on each side of the interface, and the same atoms of each slab alone, for up to three pairs of endings. The values are those of the pair with the highest work of separation less the cost of its two cuts, which is the potential's less what the bare slabs gain in DFT. Band edges are those of the unstrained bulk crystals in HSE06, plus any spin–orbit shift from r²SCAN in VASP, lined up by the atoms' potentials in each slab's middle, and followed to the interface along any field there.", "check_against_measurements": {"summary": "The barriers were compared with published measurements on 249 pairs, whatever face was measured and with a pair's two barriers related by its measured gap, and were 0.45 eV off for electrons and 0.53 for holes (root mean square), with the largest misses on wide gaps. Their differences between two substrates under one metal beat predicting none, though for electrons only narrowly without the gaps of over 5 eV, but those between two metals on one substrate didn't: they were 0.44 eV off against 0.38, though 70% of those measured at 0.2 eV or more had the right sign. The works were compared with those of 62 pairs, mostly from liquid drops on ceramics or glass and then raised by 28% (the median by which the solid metals' calculated surface energies exceed their liquids' measured surface tensions), and were 0.76 J/m² too high on average, most of all on nitrides, SiC and diamond, and their differences were worse than predicting none (1.04 against 0.54 J/m²). The dipole is unchecked. Where two metals' barriers were calculated to differ by 0.65 eV or more, the measured difference was typically a third of that, so a ranking of metals is the calculation's, and may not hold in real contacts. The 25 electron barriers that were calculated at 0.6 eV or less, with 1.5 eV or more for holes, were 0.5 eV too low on average. About a fifth of the library was added after this comparison: most of its magnets, ordered alloys and semimetals, every crystal of over 24 atoms, and those with Pr, Nd or a noble gas. Eleven electron barriers with those metals, seven of them Cr's, were then 0.77 eV off, or 0.43 without Cr on BN, which was 2.2 eV too low. Three more were stopped unfinished.", "properties": {"electron barrier": {"bar": "missed, with an error in a change of substrate of 0.63 eV, against a bar of 0.40 and 1.31 for predicting no change", "least_change_taken_as_resolved": "0.65 eV"}, "hole barrier": {"bar": "missed, with an error in a change of substrate of 0.80 eV, against a bar of 0.40 and 1.71 for predicting no change", "least_change_taken_as_resolved": "0.8 eV"}}, "failed": {"a barrier's change between two metals on one substrate": "an error of 0.44 eV, against a bar of 0.40 and 0.38 for predicting no change", "work of separation": "an error in a change of 1.04 J/m², against a bar of 0.45 and 0.54 for predicting no change"}}, "known_limit": "Against measurements of liquid metals on crystals with a gap, this method's works of separation did worse than predicting no change. They are those of ideal, clean faces, and can be many times the measured ones, above all on diamond, SiC and nitrides. Our DFT code often warns that a k-mesh, which is shifted off Γ, lacks the crystal's symmetry. For 107 bulk crystals with that warning, the HSE06 gaps were within 0.1 eV of VASP's. Its effect on the slabs is untested.", "warnings": ["Nothing tests how far the two crystals would react in time, or whether this interface could be grown. Other faces, endings or oxygen contents can give very different values."], "substrate": {"formula": "GaN", "space_group": "F-43m", "lattice_lengths_A": [4.497, 4.497, 4.497], "face": "(110)", "cells_in_the_ending": 1, "outer_planes_before_relaxing": "GaN, GaN at 1.6 Å", "on_the_relaxed_bare_face": "each element's outermost atom lies at a depth of 0.0 Å for N and 0.2 Å for Ga", "hse06_gap_eV": 3.0, "r2scan_rvv10_gap_without_spin_orbit_coupling_eV": 2.14, "spin_orbit_coupling_included": true, "bare_ionisation_energy_eV": 6.66, "bare_electron_affinity_eV": 3.66}, "film": {"formula": "Hf2Si", "space_group": "I4/mcm", "lattice_lengths_A": [6.538, 6.538, 5.157], "face": "(211)", "cells_in_the_ending": 1, "outer_planes_before_relaxing": "HfSi, Hf₂ at 0.6 Å, HfSi at 1.2 Å, HfSi at 2.7 Å", "on_the_relaxed_bare_face": "each element's outermost atom lies at a depth of 0.0 Å for Si and 0.4 Å for Hf", "note": "The lattice lengths are the unstrained crystal's, and the bare levels the strained film's.", "bare_work_function_eV": 4.24}, "fit": "2 cells of Hf₂Si(211) on 6 of GaN(110), with [11-3] along [001], in 85.8 Å² and 204 atoms; the film is strained by +0.0% and −1.0% in the plane and +0.4% along its normal", "values": {"electron_barrier_eV": 0.6, "hole_barrier_eV": 2.41, "work_of_separation_J_per_m2": 2.77, "shortest_distance_across_A": 1.82, "interface_dipole_eV": -0.02}, "standard_errors": {}, "definitions": {"electron_barrier_eV": "The substrate's conduction edge less the Fermi level.", "hole_barrier_eV": "The Fermi level less the substrate's valence edge.", "work_of_separation_J_per_m2": "The energy to part the interface into two relaxed slabs, with the film still strained.", "shortest_distance_across_A": "The shortest distance between an atom of the substrate and one of the film.", "interface_dipole_eV": "How far joining raises the film's levels against the substrate's, from where a common vacuum level puts them."}, "search": ["the learned potential PET-MAD, with D3's dispersion, relaxed 32 placings, and has a work of separation of 2.91 J/m² for this one", "GaN ends, before relaxing and in one cell of its face, in GaN, GaN at 1.6 Å", "Hf₂Si ends, before relaxing and in one cell of its face, in HfSi, Hf₂ at 0.6 Å, HfSi at 1.2 Å, HfSi at 2.7 Å"], "other_endings": [], "bonding": "shortest distance across 1.82 Å (Si–N, the film's atom first); contacts within 1.17 times their covalent radii and 0.7 Å of both atoms' shortest: Si–N 1.2 per nm² at 1.82 Å, Hf–N 9.3 per nm² at 2.24–2.68 Å, Si–Ga 1.2 per nm² at 2.31 Å, Hf–Ga 14.0 per nm² at 2.60–3.15 Å", "structure": {"cell_A": [[0.0, 8.993, 0.0], [-9.539, -4.497, 0.0], [0.0, 0.0, 44.8]], "symbols": "Ga N Ga N Ga N Ga N Ga N Ga N Ga N Ga N Ga N Ga N Ga N Ga N Ga N Ga N Ga N Ga N Ga N Ga N Ga N Ga N Ga N Ga N Ga N Ga N Ga N Ga N Ga N Ga N Ga N Ga N Ga N Ga N Ga N Ga N Ga N Ga N Ga N Ga N Ga N Ga N Ga N Ga N Ga N Ga N Ga N Ga N Ga N Ga N Ga N Ga N Ga N Ga N Ga N Ga N Ga N Ga N Ga N Ga N Ga N Ga N Ga N Ga N Ga N Ga N Ga N Ga N Ga N Ga N Ga N Ga N Ga N Ga N Si Hf Hf Hf Hf Si Si Hf Hf Hf Hf Si Si Hf Hf Hf Hf Si Si Hf Hf Hf Hf Si Si Hf Hf Hf Hf Si Si Hf Hf Hf Hf Si Si Hf Hf Hf Hf Si Si Hf Hf Hf Hf Si Si Hf Hf Hf Hf Si Si Hf Hf Hf Hf Si", "substrate_atoms": 144, "positions_from_the_learned_potential_A": [[-4.77, 2.47, 7.4], [-3.18, 3.36, 7.17], [-6.36, 0.02, 8.73], [-4.77, 1.12, 8.77], [-4.77, 2.26, 10.38], [-6.36, 3.38, 10.35], [-6.36, -0.0, 11.94], [-4.77, 1.12, 11.94], [-4.77, 2.25, 13.53], [-6.36, 3.37, 13.53], [-3.18, 0.0, 15.12], [-4.77, 1.12, 15.12], [-4.77, 2.25, 16.71], [-3.18, 3.37, 16.71], [-6.36, -0.0, 18.3], [-4.77, 1.12, 18.3], [-4.77, 2.25, 19.86], [-6.36, 3.37, 19.89], [-6.38, 0.0, 21.43], [-4.77, 1.09, 21.44], [-4.76, 2.24, 22.96], [-6.31, 3.38, 22.99], [-6.38, -0.05, 24.54], [-4.72, 1.14, 24.55], [-4.77, -2.03, 7.4], [-3.18, -1.13, 7.17], [-6.36, 4.51, 8.73], [-4.77, 5.61, 8.77], [-4.77, -2.24, 10.38], [-6.36, -1.11, 10.35], [-6.36, 4.5, 11.94], [-4.77, 5.62, 11.94], [-4.77, -2.25, 13.53], [-6.36, -1.12, 13.53], [-3.18, 4.5, 15.12], [-4.77, 5.62, 15.12], [-4.77, -2.25, 16.71], [-3.18, -1.12, 16.71], [-6.36, 4.5, 18.3], [-4.77, 5.62, 18.3], [-4.77, -2.25, 19.88], [-6.37, -1.14, 19.88], [-6.37, 4.52, 21.44], [-4.77, 5.62, 21.49], [-4.78, 6.72, 23.07], [-6.37, -1.16, 23.01], [-6.21, 4.35, 24.63], [-4.73, 5.74, 24.86], [-1.59, 2.47, 7.4], [-9.54, -1.13, 7.17], [-3.18, 0.02, 8.73], [-1.59, 1.12, 8.77], [-1.59, 2.26, 10.38], [-3.18, 3.38, 10.35], [-3.18, -0.0, 11.94], [-1.59, 1.12, 11.94], [-1.59, 2.25, 13.53], [-3.18, 3.37, 13.53], [-0.0, 0.0, 15.12], [-1.59, 1.12, 15.12], [-1.59, 2.25, 16.71], [-0.0, 3.37, 16.71], [-3.18, -0.0, 18.3], [-1.59, 1.12, 18.3], [-1.59, 2.25, 19.88], [-3.18, 3.38, 19.9], [-3.18, -0.01, 21.43], [-1.6, 1.14, 21.5], [-1.59, 2.26, 23.09], [-3.19, 3.38, 23.01], [-3.19, -0.12, 24.57], [-1.61, 1.19, 24.72], [-1.59, 6.96, 7.4], [-9.54, 3.36, 7.17], [-3.18, 4.51, 8.73], [-1.59, 5.61, 8.77], [-1.59, 6.75, 10.38], [-3.18, -1.11, 10.35], [-3.18, 4.5, 11.94], [-1.59, 5.62, 11.94], [-1.59, 6.74, 13.53], [-3.18, -1.12, 13.53], [-0.0, 4.5, 15.12], [-1.59, 5.62, 15.12], [-1.59, 6.74, 16.71], [-0.0, 7.87, 16.71], [-3.18, 4.5, 18.3], [-1.59, 5.62, 18.3], [-1.58, 6.74, 19.88], [-3.17, -1.14, 19.88], [-3.17, 4.52, 21.44], [-1.57, 5.61, 21.51], [-1.6, 6.73, 23.09], [-3.19, -1.18, 22.99], [-3.31, 4.26, 24.68], [-1.68, 5.65, 24.86], [-7.95, -2.03, 7.4], [-6.36, -1.13, 7.17], [-9.54, -4.48, 8.73], [-7.95, -3.38, 8.77], [-7.95, -2.24, 10.38], [-9.54, -1.11, 10.35], [0.0, 0.0, 11.94], [-7.95, -3.37, 11.94], [-7.95, -2.25, 13.53], [0.0, 3.37, 13.53], [-6.36, 4.5, 15.12], [-7.95, -3.37, 15.12], [-7.95, -2.25, 16.71], [-6.36, -1.12, 16.71], [0.0, 0.0, 18.3], [-7.95, -3.37, 18.3], [-7.96, -2.26, 19.89], [-0.0, 3.37, 19.89], [-0.02, 0.01, 21.45], [-7.97, -3.37, 21.51], [-7.96, -2.31, 23.15], [-9.53, -1.12, 23.05], [-0.04, -0.0, 24.6], [-7.8, -3.46, 24.76], [-7.95, 2.47, 7.4], [-6.36, 3.36, 7.17], [-9.54, 0.02, 8.73], [-7.95, 1.12, 8.77], [-7.95, 2.26, 10.38], [-9.54, 3.38, 10.35], [0.0, 4.5, 11.94], [-7.95, 1.12, 11.94], [-7.95, 2.25, 13.53], [0.0, 7.87, 13.53], [-6.36, -0.0, 15.12], [-7.95, 1.12, 15.12], [-7.95, 2.25, 16.71], [-6.36, 3.37, 16.71], [0.0, 4.5, 18.3], [-7.95, 1.12, 18.3], [-7.95, 2.25, 19.88], [-0.0, 7.87, 19.89], [-9.52, 0.0, 21.44], [-7.94, 1.14, 21.5], [-7.93, 2.31, 23.07], [-0.02, 7.87, 23.04], [-0.02, 4.6, 24.52], [-7.94, 1.29, 24.71], [-2.57, 2.11, 37.63], [-3.28, 6.64, 37.27], [-4.75, 3.71, 37.0], [-9.46, -1.7, 36.91], [-6.12, -2.37, 36.55], [-2.14, 4.3, 36.43], [-6.54, 4.32, 35.04], [-2.62, 2.06, 34.82], [-4.01, -0.91, 34.51], [-3.95, 4.99, 34.37], [-0.62, 4.27, 34.05], [-6.19, -2.48, 33.78], [-5.83, -0.27, 32.51], [-6.66, 4.22, 32.28], [-3.3, 3.51, 31.95], [-8.01, -1.84, 31.79], [-4.65, 6.44, 31.47], [-0.7, 4.19, 31.24], [-5.07, 4.15, 29.95], [-5.91, -0.35, 29.74], [-7.3, -3.31, 29.41], [-2.49, 4.84, 29.16], [-3.95, 1.84, 28.84], [-4.75, 6.4, 28.63], [-4.46, -0.4, 27.37], [-5.08, 4.12, 27.2], [-1.75, 3.28, 26.76], [-6.5, -2.18, 26.47], [-3.17, 6.49, 26.27], [-4.11, 1.93, 26.08], [-7.34, -0.14, 37.63], [-8.05, 4.39, 37.27], [-9.52, 1.46, 37.0], [-4.7, 0.54, 36.91], [-1.35, -0.12, 36.55], [-6.91, 2.05, 36.43], [-1.78, 6.57, 35.04], [-7.39, -0.18, 34.82], [-8.78, -3.16, 34.51], [-8.72, 2.74, 34.37], [-5.38, 2.02, 34.05], [-1.42, -0.23, 33.78], [-1.06, 1.98, 32.51], [-1.89, 6.47, 32.28], [-8.06, 1.26, 31.95], [-3.24, 0.41, 31.79], [-9.42, 4.19, 31.47], [-5.47, 1.94, 31.24], [-0.35, 6.41, 29.92], [-1.2, 1.9, 29.76], [-2.6, -1.05, 29.38], [-7.28, 2.59, 29.26], [-8.68, -0.37, 29.05], [-0.01, 8.58, 28.77], [-9.15, -2.67, 27.59], [-0.31, 6.35, 27.02], [-6.68, 1.21, 26.77], [-1.75, 0.31, 26.76], [-7.94, 4.15, 26.65], [-8.66, -0.68, 26.51]], "relaxed_positions_A": [[-4.77, 2.47, 7.4], [-3.18, 3.36, 7.17], [-6.36, 0.02, 8.73], [-4.77, 1.12, 8.77], [-4.77, 2.26, 10.38], [-6.36, 3.38, 10.35], [-6.36, 0.0, 11.94], [-4.77, 1.12, 11.94], [-4.77, 2.25, 13.53], [-6.36, 3.37, 13.53], [-3.18, 0.0, 15.12], [-4.77, 1.12, 15.12], [-4.77, 2.25, 16.71], [-3.18, 3.37, 16.71], [-6.36, 0.0, 18.3], [-4.77, 1.12, 18.3], [-4.77, 2.25, 19.88], [-6.36, 3.37, 19.88], [-6.37, 0.0, 21.45], [-4.77, 1.1, 21.45], [-4.76, 2.23, 23.01], [-6.3, 3.38, 23.02], [-6.37, -0.13, 24.59], [-4.72, 1.1, 24.58], [-4.77, -2.03, 7.4], [-3.18, -1.13, 7.17], [-6.36, 4.51, 8.73], [-4.77, 5.61, 8.77], [-4.77, -2.24, 10.38], [-6.36, -1.11, 10.35], [-6.36, 4.5, 11.94], [-4.77, 5.62, 11.94], [-4.77, -2.25, 13.53], [-6.36, -1.12, 13.53], [-3.18, 4.5, 15.12], [-4.77, 5.62, 15.12], [-4.77, -2.25, 16.71], [-3.18, -1.12, 16.71], [-6.36, 4.5, 18.3], [-4.77, 5.62, 18.3], [-4.77, -2.25, 19.89], [-6.36, -1.13, 19.88], [-6.36, 4.51, 21.46], [-4.77, 5.61, 21.48], [-4.77, 6.73, 23.06], [-6.38, -1.16, 23.0], [-6.16, 4.39, 24.67], [-4.71, 5.8, 24.8], [-1.59, 2.47, 7.4], [-9.54, -1.13, 7.17], [-3.18, 0.02, 8.73], [-1.59, 1.12, 8.77], [-1.59, 2.26, 10.38], [-3.18, 3.38, 10.35], [-3.18, 0.0, 11.94], [-1.59, 1.12, 11.94], [-1.59, 2.25, 13.53], [-3.18, 3.37, 13.53], [0.0, 0.0, 15.12], [-1.59, 1.12, 15.12], [-1.59, 2.25, 16.71], [0.0, 3.37, 16.71], [-3.18, 0.0, 18.3], [-1.59, 1.12, 18.3], [-1.59, 2.25, 19.89], [-3.18, 3.37, 19.89], [-3.17, 0.0, 21.43], [-1.59, 1.14, 21.49], [-1.6, 2.24, 23.12], [-3.19, 3.37, 23.03], [-3.2, -0.18, 24.59], [-1.62, 1.15, 24.72], [-1.59, 6.96, 7.4], [-9.54, 3.36, 7.17], [-3.18, 4.51, 8.73], [-1.59, 5.61, 8.77], [-1.59, 6.75, 10.38], [-3.18, -1.11, 10.35], [-3.18, 4.5, 11.94], [-1.59, 5.62, 11.94], [-1.59, 6.74, 13.53], [-3.18, -1.12, 13.53], [0.0, 4.5, 15.12], [-1.59, 5.62, 15.12], [-1.59, 6.74, 16.71], [0.0, 7.87, 16.71], [-3.18, 4.5, 18.3], [-1.59, 5.62, 18.3], [-1.58, 6.74, 19.9], [-3.17, -1.14, 19.87], [-3.17, 4.51, 21.47], [-1.57, 5.61, 21.5], [-1.59, 6.73, 23.11], [-3.18, -1.17, 22.96], [-3.28, 4.28, 24.72], [-1.65, 5.68, 24.83], [-7.95, -2.03, 7.4], [-6.36, -1.13, 7.17], [-9.54, -4.48, 8.73], [-7.95, -3.38, 8.77], [-7.95, -2.24, 10.38], [-9.54, -1.11, 10.35], [0.0, 0.0, 11.94], [-7.95, -3.37, 11.94], [-7.95, -2.25, 13.53], [0.0, 3.37, 13.53], [-6.36, 4.5, 15.12], [-7.95, -3.37, 15.12], [-7.95, -2.25, 16.71], [-6.36, -1.12, 16.71], [0.0, 0.0, 18.3], [-7.95, -3.37, 18.3], [-7.95, -2.26, 19.9], [0.01, 3.37, 19.89], [-0.01, 0.0, 21.47], [-7.96, -3.38, 21.5], [-7.96, -2.32, 23.16], [-9.53, -1.13, 23.05], [-0.04, -0.02, 24.63], [-7.81, -3.49, 24.74], [-7.95, 2.47, 7.4], [-6.36, 3.36, 7.17], [-9.54, 0.02, 8.73], [-7.95, 1.12, 8.77], [-7.95, 2.26, 10.38], [-9.54, 3.38, 10.35], [0.0, 4.5, 11.94], [-7.95, 1.12, 11.94], [-7.95, 2.25, 13.53], [0.0, 7.87, 13.53], [-6.36, 0.0, 15.12], [-7.95, 1.12, 15.12], [-7.95, 2.25, 16.71], [-6.36, 3.37, 16.71], [0.0, 4.5, 18.3], [-7.95, 1.12, 18.3], [-7.95, 2.25, 19.9], [-0.0, 7.87, 19.89], [-9.52, -0.0, 21.47], [-7.94, 1.15, 21.52], [-7.92, 2.31, 23.13], [-0.02, 7.87, 23.04], [-0.04, 4.58, 24.54], [-7.96, 1.31, 24.79], [-2.59, 2.07, 37.67], [-3.3, 6.6, 37.31], [-4.77, 3.67, 37.04], [-9.48, -1.74, 36.94], [-6.14, -2.41, 36.59], [-2.16, 4.26, 36.47], [-6.56, 4.28, 35.08], [-2.64, 2.03, 34.86], [-4.03, -0.95, 34.55], [-3.96, 4.95, 34.41], [-0.63, 4.23, 34.09], [-6.21, -2.52, 33.82], [-5.85, -0.31, 32.55], [-6.67, 4.19, 32.32], [-3.31, 3.47, 31.99], [-8.02, -1.88, 31.83], [-4.66, 6.4, 31.51], [-0.72, 4.15, 31.28], [-5.09, 4.12, 30.0], [-5.95, -0.39, 29.78], [-7.32, -3.35, 29.45], [-2.51, 4.8, 29.23], [-3.96, 1.82, 28.9], [-4.76, 6.36, 28.68], [-4.48, -0.43, 27.43], [-5.11, 4.04, 27.27], [-1.82, 3.24, 26.84], [-6.49, -2.2, 26.53], [-3.2, 6.45, 26.35], [-4.14, 1.82, 26.15], [-7.36, -0.18, 37.67], [-8.07, 4.36, 37.31], [-9.54, 1.42, 37.04], [-4.71, 0.51, 36.94], [-1.37, -0.16, 36.59], [-6.93, 2.01, 36.47], [-1.79, 6.53, 35.08], [-7.4, -0.22, 34.86], [-8.8, -3.2, 34.55], [-8.73, 2.7, 34.41], [-5.4, 1.98, 34.09], [-1.44, -0.27, 33.82], [-1.08, 1.94, 32.55], [-1.9, 6.43, 32.32], [-8.08, 1.22, 31.99], [-3.25, 0.37, 31.83], [-9.43, 4.16, 31.51], [-5.49, 1.9, 31.28], [-0.36, 6.38, 29.95], [-1.2, 1.86, 29.8], [-2.6, -1.09, 29.39], [-7.28, 2.57, 29.29], [-8.71, -0.39, 29.06], [-0.0, 8.54, 28.79], [-9.17, -2.71, 27.61], [-0.33, 6.35, 26.98], [-6.72, 1.14, 26.83], [-1.77, 0.27, 26.77], [-7.92, 4.12, 26.66], [-8.71, -0.74, 26.51]], "largest_force_eV_per_A": 0.045}, "run_times": ["structure search with the learned potential PET-MAD and D3 (204 atoms): 329 s on 16 vCPUs (Intel Xeon).", "r²SCAN+rVV10 potentials and edges of a bulk crystal in our DFT code (2 atoms): 6 s on 16 vCPUs (AMD EPYC).", "HSE06 band edges of a bulk crystal in our DFT code (2 atoms): 4 s on 16 vCPUs (AMD EPYC).", "r²SCAN+rVV10 relaxation of a slab in our DFT code, 3 runs (60 to 204 atoms): 63 to 1,117 s each on 16 vCPUs (AMD EPYC, Intel Xeon).", "r²SCAN+rVV10 single point of a slab in our DFT code (204 atoms): 247 s on 60 vCPUs (AMD EPYC).", "r²SCAN+rVV10 single point of a slab in our DFT code, 2 runs (60 to 144 atoms): 53 to 164 s each on 16 vCPUs (AMD EPYC)."]}